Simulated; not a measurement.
{"reaction": "Rh(C2H4)2(acac) + SiH2Cl2 → Rh(SiH2Cl)(C2H4)2(acac)Cl", "what": "Oxidative addition in the gas: the metal inserts into the Si–Cl bond of SiH2Cl2.", "abbreviations": {"acac": "acetylacetonate, C5H7O2"}, "about": "One reaction of two uncharged molecules in the gas. The first is a precursor for atomic layer or chemical vapour deposition, a fragment of one or the product of its earlier exchanges, and the other a co-reactant, etchant, by-product or radical that it may meet. Such reactions run where doses overlap, and are only analogues of those on a surface. The reaction was listed by rule, so the same pair may react faster in another way, and its molecules may never have been made. Each is taken as a monomer, though some, such as BH3 and many of Al's, dimerise. Formulas show which atoms are joined, and no multiple bonds.", "method": {"program": "PySCF 2.15.1, in Gaussian basis sets with density fitting. Elements beyond Kr have scalar-relativistic core potentials, and lighter ones no relativity.", "search": "The learned potential OrbMol-v2 searched each molecule's shapes, conformers and spins. It sought the path from random guesses with the bonds half made, and by drawing the free molecules together, and followed each saddle down on both sides. Isomers of one complex are taken to interconvert freely.", "structures": "The lowest few forms of each molecule and the lowest path's saddles were relaxed in ωB97X-D3(BJ), in def2-TZVP with def2-SVP on C and H. So were that path's intermediates, and the reactants' complex and the deepest one where the potential binds them by over 34 kJ/mol, in one whole spin. That functional also gave the harmonic vibrations (by finite differences), the dipoles, the Mayer bond orders and the Hirshfeld charges, whose free atoms are spherical, spin-restricted Hartree–Fock ones.", "energies": "Single points on those structures in def2-TZVPD, with no counterpoise correction. ωB97M-V is the main method, and each molecule has the spin that is lowest in it. Open shells are unrestricted, and so is a singlet saddle, pair's complex or molecule with a partly filled d shell, where ωB97X-D3(BJ) finds that lower. Those states were tested for stability only in that functional, from which the others start. The d⁰ molecules of Cr, Ru and Os were tested too, unless a doubt says otherwise, but are taken as open shells only where all four functionals prefer that by 8 kJ/mol or more, since exact exchange favours it. Other singlet molecules are restricted and untested. r²SCAN has no exact exchange, and usually puts barriers too low. Spin–orbit coupling is left out, but for the levels of free O, OH and halogen atoms, which are from separate first-order PBE0 runs in our DFT code.", "thermal_terms": "Ideal gases at 1 bar, of rigid rotors with unscaled harmonic vibrations, each in one conformer. The entropy of modes under about 100 cm⁻¹ is damped by Grimme's formula. All the methods share these terms.", "rates": "Transition-state theory from the free reactants over each saddle, with Eckart's tunnelling. That is in series with their meeting, as hard spheres 5 Å across, and with the products' parting, by detailed balance with such a meeting (or for a single product, with its falling apart at kT/h). They're forward rates, in the limit of high pressure, with any complex in a steady state. An error of 10 kJ/mol changes one eightfold at 300 °C. The shared entropies' error can be tenfold too, and isn't in the spread."}, "known_errors": ["Against measurements on small molecules, ωB97M-V missed three of our five marks. Its reaction enthalpies are off by 7 kJ/mol on average (8%) in 27 cases with no transition metal, which passed, and by 20 (24%) in 14 with one, which missed. Its 16 rates of abstraction are off threefold on average, which passed. Its 12 other rates are off twentyfold, and their changes between like cases by 106%, which missed. The worst are its only two of transition metals: Ti(NMe2)4 with NH3 is ten million times too slow, for no known reason, and Fe(CO)4 with H2, which changes spin, 20,000 times too fast. Its 20 activation energies are off by 7 kJ/mol (42%), which missed. In that order CCSD(T), which lacks that Ti case, is off by 6%, 16%, elevenfold, eightfold and 21%. Four more cases have no calculated rate. Nearly all the rates are of silanes and germanes, and none is of Mo, W, Ru, Rh or Ir, nor of an exchange between centres, a silylation, an addition to an oxo or a transfer of O.", "In 47 random cases with a rate, most of them small, a separate search from other random starts gave one over ten times higher in 1 (2%), by 300,000 times, and over ten times lower in 2.", "DFT refines only the potential's lowest saddle for a stage, unless that fails. "], "molecules": {"Rh(C2H4)2(acac)": {"spin": "singlet", "charges_e": ["Rh +0.36"], "dipole_D": 1.29, "symmetry_number": 2}, "SiH2Cl2": {"spin": "singlet", "reacting_bonds": ["Si–Cl 2.04 Å, order 1.18"], "charges_e": ["Si +0.35"], "dipole_D": 1.23, "symmetry_number": 2}, "Rh(SiH2Cl)(C2H4)2(acac)Cl": {"spin": "singlet", "reacting_bonds": ["Rh–Si 2.29 Å, order 0.86", "Rh–Cl 2.32 Å, order 0.86"], "charges_e": ["Rh +0.36"], "dipole_D": 4.97, "symmetry_number": 1}}, "the_parted_bond_in_the_product": "Si–Cl 2.70 Å, order 0.22", "reaction_enthalpy_at_298_K_kJ_mol": {"ωB97M-V": 11.3, "PW6B95-D3(BJ)": 14.2, "PBE0-D3(BJ)": 21.9, "r²SCAN-D4": 17.7, "range": "10.6 kJ/mol, 65% of their mean size", "signs": "agree"}, "of_which_zero_point_kJ_mol": 3.1, "reaction_entropy_at_298_K_J_mol_K": -159.6, "ωB97M-V_reaction_free_energy_at_1_bar_kJ_mol": {"100 °C": 71.5, "200 °C": 88.1, "300 °C": 104.5, "400 °C": 120.8}, "paths": [{"whole_spin": "singlet", "tries": 224, "path": "The lowest found. A lower one may exist.", "stages": [{"saddle_between": "the reactants' complex and the product, by descents on the potential, whose saddle is like this one", "imaginary_mode_cm-1": "92i", "enthalpy_over_the_free_reactants_at_298_K_kJ_mol": {"ωB97M-V": 66.7, "PW6B95-D3(BJ)": 62.7, "PBE0-D3(BJ)": 62.1, "r²SCAN-D4": 52.2, "range": "14.5 kJ/mol, 24% of their mean size", "signs": "agree"}, "of_which_zero_point_kJ_mol": 5.1, "entropy_at_298_K_J_mol_K": -185.5, "parting": ["Si–Cl 2.24 Å, order 0.73"], "forming": ["Rh–Si 2.50 Å, order 0.56", "Rh–Cl 2.42 Å, order 0.53"], "charge_on_the_first_reactants_atoms_e": 0.23, "structure_Å": "Rh 0.00 0.00 0.00; C 0.26 -2.06 -0.38; H 1.31 -2.29 -0.16; H -0.09 -2.38 -1.37; C -0.65 -1.86 0.67; H -1.72 -2.02 0.51; H -0.32 -1.95 1.71; C -1.29 0.04 -1.79; H -1.44 -0.98 -2.15; H -0.88 0.74 -2.52; C -1.97 0.52 -0.69; H -2.68 -0.11 -0.13; H -2.05 1.59 -0.50; C -0.80 2.55 3.61; H -1.68 2.03 4.02; H -0.15 2.87 4.43; H -1.17 3.43 3.06; C -0.10 1.62 2.63; O -0.81 1.19 1.69; C 1.27 1.31 2.85; H 1.75 1.79 3.71; C 2.02 0.39 2.14; C 3.44 0.09 2.58; H 4.12 0.35 1.76; H 3.54 -0.99 2.77; H 3.72 0.64 3.48; O 1.66 -0.29 1.12; Cl 2.02 1.26 -3.65; Si 1.61 0.17 -1.91; H 2.90 -0.11 -1.25; H 1.11 -1.02 -2.63; Cl 1.01 2.03 -0.82"}]}], "rates": {"°C": [100, 200, 300, 400], "log10_rate_constant_cm3_per_molecule_and_s": {"ωB97M-V": [-25.5, -23.4, -21.9, -20.9], "PW6B95-D3(BJ)": [-24.9, -22.9, -21.6, -20.6], "PBE0-D3(BJ)": [-24.8, -22.8, -21.5, -20.6], "r²SCAN-D4": [-23.5, -21.8, -20.6, -19.8], "range": [2.0, 1.6, 1.3, 1.1]}, "ωB97M-V_log10_chance_per_collision": [-15.9, -13.8, -12.4, -11.5], "ωB97M-V_limited_at_300_°C_by": "a saddle", "ωB97M-V_tunnelling_factor_at_the_highest_saddle": [1.0, 1.0, 1.0, 1.0]}, "doubts": ["A single product has to lose its energy in collisions, so at a reactor's low pressure the rate can be far lower, or the product may fall apart in another way.", "Some of these results are doubtful; see the notes after them."], "notes_on_the_results": {"doubts": ["On the potential the singlet saddle's descent towards the products stops in a strained form, about 39 kJ/mol over them. The way between the two wasn't sought, so the barrier may be higher."]}, "run_times": ["search over shapes, conformers and spins, with the learned potential OrbMol-v2, 2 runs (27 to 32 atoms): 146 to 255 s each on 16 vCPUs (AMD EPYC).", "ωB97X-D3(BJ) relaxations and vibrations, and single points in four functionals, in PySCF (27 atoms): 2,553 s on 16 vCPUs (Intel Xeon).", "search over shapes, conformers and spins, with the learned potential OrbMol-v2 (5 atoms): 13 s on 4 vCPUs (Intel Xeon).", "ωB97X-D3(BJ) relaxations and vibrations, and single points in four functionals, in PySCF (5 atoms): 66 s on 4 vCPUs (AMD EPYC).", "ωB97X-D3(BJ) relaxations and vibrations, and single points in four functionals, in PySCF (32 atoms): 4,425 s on 32 vCPUs (AMD EPYC).", "search for a reaction's path, with the learned potential OrbMol-v2, 2 runs (32 atoms): 1,829 to 2,075 s each on 16 vCPUs (AMD EPYC).", "ωB97X-D3(BJ) saddle search and vibrations, and single points in four functionals, in PySCF (32 atoms): 4,618 s on 32 vCPUs (Intel Xeon)."]}